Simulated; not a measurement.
{"property": "local vibrational modes of a defect", "host": "4H-SiC", "formula": "SiC", "defect": "P on a site of C paired with a vacancy of C", "symbol": "P_C–v_C", "charge": "-1", "space_group_of_the_host": "P6_3mc", "series": ["Local modes of P on a site of C paired with another defect, in 4H-SiC", "Local modes of P_C–v_C in 4H-SiC, by charge", "Local modes of P_C–v_C(-1) across hosts"], "method": "Every value is calculated by DFT, and not measured, in the plane-wave PAW program VASP 6.6.1, and is in the meta-GGA r²SCAN unless it's under another method's name. The cell has 96 sites, on the lattice of r²SCAN in our DFT code, with one mean-value k-point, a cutoff of 500 eV and the PAW files C_GW_new, P_GW and Si. Its charge has a uniform background, and its forces no correction for that. Each run began with a rough one in PBEsol, from neutral atoms, whose mismatch in charge can set off a BRMIX warning there. The form and spin that it starts from were the lowest at this charge in HSE06, in a search of many sites, shapes and spins in our DFT code, on an earlier build, in which this charge is stable for some Fermi levels. That leaves out states whose carrier spreads into the host's bands. Such a search misses a lower form in about 4% of cases. r²SCAN relaxed that start, and moved the light atom (P#1) by ±0.02 Å along three axes. The other force constants began as the perfect supercell's in r²SCAN, with guessed springs for new bonds. Those that a local mode needs were then calculated, by further moves along it, until at least 95% of it lay along calculated moves. That analysis is by our own code. To compare methods, the screened hybrid HSE06 and the GGAs PBEsol and RPBE were each set to relax the defect in that cell, and to move one light atom there along its stiffest axis. All keep that one lattice. Each method's own would change its values. There is no dispersion term, spin–orbit coupling, temperature or zero-point expansion of the lattice.", "lab_check": "For modes of heavier atoms, r²SCAN passed a check against 45 measured lines in semiconductors, with none in an oxide. It found no mode for one. Its harmonic values of the rest were 2.0% off on average and 9% at worst, and its changes between defects in one host were 8% off, with the right sign in 269 of the 270 that were over 3%. HSE06 was about 2% off, and PBEsol and RPBE 3 to 4% too low. Over both H and heavier atoms, 45 isotope shifts were 4.6% off. Most of the measured lines were read in abstracts, reviews and tables, and no mode in a gap of the host's bands was among them.", "known_error": "In 95 defects in oxides, nitrides and other crystals with wide gaps, a cell of about twice this size changed local modes by 0.5% on average and 2.6% at most, but for one that relaxed otherwise. A 2×2×2 k-mesh changed those of about 120 defects by 0.2% on average and 3% at most. Harder PAW files at 950 eV changed 115 defects' modes by 0.5% on average and 7% at most. Moving every atom changed three defects' by at most 0.2%. A mode near a band's edge can count as local in one cell and not in another, and one can be missed if it's weakly localised, above all in a gap, or if it lies mostly on a displaced neighbour. Under 1,000 cm⁻¹ HSE06's values, which come from its forces, are now and then rough. ", "definitions": "A local mode here lies outside the perfect crystal's phonon bands (over 1% above their top, or in a gap and 2.5% clear of them), and has at least 30% of its kinetic energy on the light atoms and their neighbours. The defect's other atoms may have modes of their own, which are given apart, and only where they were calculated and lie over 2% above the bands. The point group is that of the atoms within about 3 Å of the defect, to 0.05 Å. Modes that it makes degenerate are given as one, at their mean, since the cell's shape and its k-points can split them, and can lower the point group too. Wavenumbers are harmonic unless they're called anharmonic, and are for each element's commonest isotope. Whether a mode shows in infrared absorption or Raman scattering isn't calculated. A light atom's force constants and own wavenumbers are with every other atom held, along its three principal axes, and aren't lines of a spectrum. Its quartiles are those of the wavenumbers among which its kinetic energy along that axis is shared once all atoms move. Inside the host's bands these are rough, since they rest mostly on the perfect crystal's force constants, and are no sharp lines. A small v is a vacancy.", "notes": ["In the search r²SCAN preferred a somewhat different structure, so in r²SCAN this one may be metastable."], "structure_in_r²SCAN": {"shape": "One P lies on a 4-fold site of C, with 4 Si at 2.14 to 2.27 Å. A 4-fold site of C is empty, 2.89 Å from the P. Of the host's other atoms, these have drawn together: Si–Si from 3.08 to 2.30 Å, Si–Si from 3.08 to 2.45 Å and Si–Si from 3.08 to 2.41 Å.", "point_group": "C1", "atoms_Å": {"P#1": "0.000 0.000 0.000", "Si#2": "0.190 2.029 0.665", "Si#3": "0.193 0.048 -2.145", "Si#4": "1.843 -0.951 0.672", "Si#5": "-2.176 -0.512 0.408"}, "largest_force_left_eV/Å": 0.004}, "electrons_in_r²SCAN": {"net_spin_μB": 0, "least_gap_within_one_spin_at_the_k_point_eV": 1.55, "energies_of_other_net_spins_above_it_unrelaxed_eV": {"2 μB": 1.4}}, "top_of_the_host's_phonon_bands_in_r²SCAN": "956 cm⁻¹, from the force constants of a perfect cell of 160 sites. Those lack the long-range field of the longest longitudinal optical waves, which may lie higher, or in a gap. Without that field a gap among the optical bands can also close, and a mode in it then isn't listed.", "local_modes": "In r²SCAN none was found about P#1, whose motion is shared among the host's own modes, or only weakly localised.", "light_atoms_in_r²SCAN": [{"atom": "P#1", "neighbours_Å": {"Si#2": 2.144, "Si#3": 2.154, "Si#4": 2.18, "Si#5": 2.273}, "principal_axes": [{"axis": "0.01 0.59 0.81", "force_constant_eV/Å²": 25.2, "own_wavenumber_cm⁻¹": 470, "quartiles_cm⁻¹": [260, 430, 620]}, {"axis": "-0.57 0.67 -0.48", "force_constant_eV/Å²": 23.2, "own_wavenumber_cm⁻¹": 451, "quartiles_cm⁻¹": [270, 410, 590]}, {"axis": "0.82 0.45 -0.34", "force_constant_eV/Å²": 18.0, "own_wavenumber_cm⁻¹": 397, "quartiles_cm⁻¹": [170, 410, 460]}]}], "own_wavenumber_of_P#1_along_its_stiffest_axis": {"by_method_cm⁻¹": {"r²SCAN": 470, "HSE06": 470, "PBEsol": 453, "RPBE": 460}, "methods'_range_as_%_of_their_mean": 3.6}, "bonds_by_method_Å": {"mean from P#1 to Si#2, Si#3 and Si#4": {"r²SCAN": 2.159, "HSE06": 2.162, "PBEsol": 2.164, "RPBE": 2.163}}, "host_crystal": {"primitive_cell_Å": ["3.0779 0.0000 0.0000", "-1.5390 2.6655 0.0000", "0.0000 0.0000 10.0772"], "supercell_matrices": {"96 sites": [[4, 2, 0], [-2, 2, 0], [1, 2, 1]]}}, "run_times": ["r²SCAN relaxation, force constants and local modes, in VASP, in the small cell (95 atoms): 1,659 s on 16 vCPUs (AMD EPYC).", "HSE06 relaxation and displacements, in VASP, in the small cell (95 atoms): 941 s on 32 vCPUs (AMD EPYC).", "PBEsol relaxation and displacements, in VASP, in the small cell (95 atoms): 287 s on 16 vCPUs (AMD EPYC).", "RPBE relaxation and displacements, in VASP, in the small cell (95 atoms): 180 s on 16 vCPUs (AMD EPYC).", "r²SCAN single point at another spin, in VASP, in the small cell (95 atoms): 85 s on 16 vCPUs (AMD EPYC)."]}